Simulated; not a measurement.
{"material": "P-4m2 Ga₂AsP(100) [zincblende (110)] on Fm-3m CaS(100)", "family": "junctions of semiconductors and insulators", "design": {"substrate": "CaS", "film": "Ga2AsP", "fit": 1}, "method": "One abrupt interface between two stoichiometric slabs in vacuum, at 0 K, with the film strained to the substrate. Indices are on the axes of each space group's standard setting. Each crystal was relaxed beforehand in r²SCAN+rVV10 in VASP. The learned potential PET-MAD ranked its faces and endings, and with D3 chose the arrangement, and but for magnetic metals and some other magnets set the film's thinning and inner displacements and each slab's far face, which DFT holds as they are. r²SCAN+rVV10 in our DFT code (PAW, 480 eV, dipole correction) relaxed up to 6 Å on each side of the interface, and the same atoms of each slab alone, for up to three pairs of endings. The values are those of the pair with the highest work of separation less the cost of its two cuts, which is the potential's less what the bare slabs gain in DFT. Band edges are those of the unstrained bulk crystals in HSE06, plus any spin–orbit shift from r²SCAN in VASP, lined up by the atoms' potentials in each slab's middle, and followed to the interface along any field there.", "check_against_measurements": {"summary": "The valence offsets were compared with published measurements on 103 pairs, whatever face was measured, and the conduction offsets on 40, many of them derived from measured gaps. They were 0.91 and 0.93 eV off (root mean square). Half of the valence offsets were within 0.38 eV, but 19 missed by over 1 eV, and the worst by 3.9 eV. Sorted afterwards, those with a face that is said to be made neutral by a partly filled plane, or with a warning of a field, did no better than predicting no change, and those with a gap of over 6 eV were about 1.2 eV off. The work and the dipole are unchecked. About a fifth of the library was added after this comparison: most of its magnets, ordered alloys and semimetals, every crystal of over 24 atoms, and those with Pr, Nd or a noble gas.", "properties": {"valence offset": {"bar": "missed, with a mean error in a change of 0.92 eV, against a bar of 0.35 and 1.76 for predicting no change", "least_change_taken_as_resolved": "0.95 eV"}, "conduction offset": {"bar": "missed, with a mean error in a change of 0.70 eV, against a bar of 0.35 and 1.42 for predicting no change", "least_change_taken_as_resolved": "0.95 eV"}}}, "known_limit": "Our DFT code often warns that a k-mesh, which is shifted off Γ, lacks the crystal's symmetry. For 107 bulk crystals with that warning, the HSE06 gaps were within 0.1 eV of VASP's. Its effect on the slabs is untested.", "warnings": ["Under this face, Ga₂AsP's ordered cell has planes with unlike shares of As and P, where a random alloy's are alike. So its bare levels and the values belong to this ordering and ending, and needn't be the alloy's.", "Ga₂AsP is a small ordered cell, which stands for a crystal whose mixed atoms are usually disordered. Its gap and band edges may differ from a random one's by a few tenths of an eV.", "Nothing tests how far the two crystals would react in time, or whether this interface could be grown. Other faces, endings or oxygen contents can give very different values."], "substrate": {"formula": "CaS", "space_group": "Fm-3m", "lattice_lengths_A": [5.684, 5.684, 5.684], "face": "(100)", "cells_in_the_ending": 1, "outer_planes_before_relaxing": "CaS, CaS at 2.8 Å", "on_the_relaxed_bare_face": "each element's outermost atom lies at a depth of 0.0 Å for S and 0.1 Å for Ca", "hse06_gap_eV": 3.4, "r2scan_rvv10_gap_without_spin_orbit_coupling_eV": 2.75, "spin_orbit_coupling_included": false, "bare_ionisation_energy_eV": 5.33, "bare_electron_affinity_eV": 1.94}, "film": {"formula": "Ga2AsP", "space_group": "P-4m2", "lattice_lengths_A": [3.912, 3.912, 5.561], "face": "(100)", "cells_in_the_ending": 1, "outer_planes_before_relaxing": "GaP, GaAs at 2.0 Å", "on_the_relaxed_bare_face": "each element's outermost atom lies at a depth of 0.0 Å for P, 0.6 Å for Ga and 2.1 Å for As", "note": "The lattice lengths are the unstrained crystal's, and the bare levels the strained film's.", "hse06_gap_eV": 1.76, "r2scan_rvv10_gap_without_spin_orbit_coupling_eV": 1.45, "spin_orbit_coupling_included": true, "bare_ionisation_energy_eV": 5.39, "bare_electron_affinity_eV": 3.63}, "fit": "3 cells of Ga₂AsP(100) on 4 of CaS(100), with [001] along [001], in 64.6 Å² and 128 atoms; the film is strained by +2.2% and −3.1% in the plane and −0.2% along its normal", "values": {"valence_offset_eV": 1.1, "conduction_offset_eV": -0.54, "work_of_separation_J_per_m2": 0.36, "shortest_distance_across_A": 2.49, "interface_dipole_eV": 1.16, "alignment": "straddling (type I), with the lower conduction edge in Ga₂AsP and the higher valence edge in Ga₂AsP"}, "standard_errors": {}, "definitions": {"valence_offset_eV": "The film's valence edge less the substrate's.", "conduction_offset_eV": "The film's conduction edge less the substrate's.", "work_of_separation_J_per_m2": "The energy to part the interface into two relaxed slabs, with the film still strained.", "shortest_distance_across_A": "The shortest distance between an atom of the substrate and one of the film.", "interface_dipole_eV": "How far joining raises the film's levels against the substrate's, from where a common vacuum level puts them."}, "search": ["the learned potential PET-MAD, with D3's dispersion, relaxed 32 placings of 2 pairs of endings, and has a work of separation of 0.36 J/m² for this one", "CaS ends, before relaxing and in one cell of its face, in CaS, CaS at 2.8 Å", "Ga₂AsP ends, before relaxing and in one cell of its face, in GaP, GaAs at 2.0 Å", "Ga₂AsP's indices are on its ordered cell's axes, and its (100) is the (110) face of its parent zincblende"], "other_endings": ["in the same DFT with Ga₂AsP ending in GaAs, GaP at 2.0 Å, which ranks 0.09 J/m² behind: valence offset +0.21 eV, conduction offset −1.43 eV, dipole +0.24 eV and work of separation 0.27 J/m², with a bare ionisation energy of 5.36 eV for Ga₂AsP and As–Ca nearest across (its joined cell's furthest atom, of Ga, moved 0.68 Å)"], "bonding": "shortest distance across 2.49 Å (Ga–S, the film's atom first); contacts within 1.17 times their covalent radii and 0.7 Å of both atoms' shortest: Ga–S 1.5 per nm² at 2.49 Å, P–Ca 1.5 per nm² at 3.15 Å", "structure": {"cell_A": [[4.019, 4.019, 0.0], [-8.039, 8.039, 0.0], [0.0, 0.0, 56.0]], "symbols": "Ca S Ca S Ca S Ca S Ca S Ca S Ca S Ca S Ca S Ca S Ca S Ca S Ca S Ca S Ca S Ca S Ca S Ca S Ca S Ca S Ca S Ca S Ca S Ca S Ca S Ca S Ca S Ca S Ga As Ga P Ga As Ga P Ga As Ga P Ga As Ga P Ga As Ga P Ga As Ga P Ga As Ga P Ga As Ga P Ga As Ga P Ga As Ga P Ga As Ga P Ga As Ga P Ga As Ga P Ga As Ga P Ga As Ga P Ga As Ga P Ga As Ga P Ga As Ga P", "substrate_atoms": 56, "positions_from_the_learned_potential_A": [[-4.02, 4.02, 7.19], [-2.01, 6.03, 7.11], [-2.01, 6.03, 9.95], [0.0, 8.04, 9.99], [0.0, 8.04, 12.81], [-2.01, 6.03, 12.81], [-2.01, 6.03, 15.65], [0.0, 8.04, 15.65], [0.0, 8.04, 18.49], [-2.01, 6.03, 18.49], [-2.01, 6.02, 21.33], [-0.01, 8.03, 21.3], [-0.01, 8.03, 24.18], [-2.04, 6.0, 24.12], [-4.02, 8.04, 7.19], [-6.03, 6.03, 7.11], [-6.03, 6.03, 9.95], [-4.02, 8.04, 9.99], [-4.02, 8.04, 12.81], [-6.03, 6.03, 12.81], [-2.01, 10.05, 15.65], [-4.02, 8.04, 15.65], [-4.02, 8.04, 18.49], [-6.03, 6.03, 18.49], [-6.01, 6.04, 21.34], [-4.03, 8.08, 21.33], [-3.95, 8.04, 24.12], [-5.96, 6.07, 24.06], [-8.04, 8.04, 7.19], [-6.03, 10.05, 7.11], [-6.03, 10.05, 9.95], [-4.02, 12.06, 9.99], [0.0, 0.0, 12.81], [2.01, 2.01, 12.81], [2.01, 2.01, 15.65], [0.0, 0.0, 15.65], [0.0, 0.0, 18.49], [-6.03, 10.05, 18.49], [1.99, 2.0, 21.33], [4.0, 4.0, 21.42], [-4.08, 12.0, 24.36], [1.91, 1.92, 24.59], [0.0, 4.02, 7.19], [-2.01, 2.01, 7.11], [-2.01, 2.01, 9.95], [0.0, 4.02, 9.99], [-0.0, 4.02, 12.81], [-2.01, 2.01, 12.81], [2.01, 6.03, 15.65], [-0.0, 4.02, 15.65], [-0.0, 4.02, 18.49], [-2.01, 2.01, 18.49], [-2.0, 2.03, 21.33], [0.04, 4.01, 21.33], [0.0, 4.09, 24.12], [-1.97, 2.08, 24.05], [-3.77, 4.35, 48.13], [-1.56, 3.88, 48.89], [-0.65, 4.79, 46.78], [-1.0, 7.12, 46.62], [-4.05, 4.08, 44.68], [-1.65, 3.8, 44.74], [-0.66, 4.8, 42.76], [-1.01, 7.13, 42.75], [-0.05, 8.08, 40.8], [-1.68, 3.77, 40.8], [-0.66, 4.8, 38.85], [-1.01, 7.13, 38.85], [-0.05, 8.08, 36.9], [-1.68, 3.77, 36.9], [-0.66, 4.8, 34.94], [-1.01, 7.13, 34.94], [-0.05, 8.08, 32.99], [-1.68, 3.77, 32.99], [-0.63, 4.79, 31.07], [-1.0, 7.12, 31.06], [-4.03, 4.08, 29.14], [-1.66, 3.74, 29.11], [-0.38, 5.05, 27.59], [-0.85, 7.25, 27.11], [-6.45, 7.03, 48.13], [-4.24, 6.56, 48.89], [-3.33, 7.47, 46.78], [-3.68, 9.8, 46.62], [-6.73, 6.76, 44.68], [-4.33, 6.48, 44.74], [-3.34, 7.48, 42.76], [-3.69, 9.81, 42.75], [-2.73, 10.75, 40.8], [-4.35, 6.45, 40.8], [-3.34, 7.48, 38.85], [-3.69, 9.81, 38.85], [-2.73, 10.75, 36.9], [-4.35, 6.45, 36.9], [-3.34, 7.48, 34.94], [-3.69, 9.81, 34.94], [-2.73, 10.75, 32.99], [-4.35, 6.45, 32.99], [-3.32, 7.49, 31.07], [-3.7, 9.81, 31.05], [-2.78, 10.74, 29.07], [-4.37, 6.46, 29.12], [-3.05, 7.73, 27.6], [-3.6, 9.88, 27.04], [-1.09, 1.67, 48.13], [1.12, 1.2, 48.89], [2.03, 2.11, 46.78], [1.67, 4.44, 46.62], [-1.37, 1.4, 44.68], [1.03, 1.12, 44.74], [2.02, 2.12, 42.76], [1.67, 4.45, 42.75], [2.63, 5.4, 40.8], [1.0, 1.09, 40.8], [2.02, 2.12, 38.85], [1.67, 4.45, 38.85], [2.63, 5.4, 36.9], [1.0, 1.09, 36.9], [2.02, 2.12, 34.94], [1.67, 4.45, 34.94], [2.63, 5.4, 32.99], [1.0, 1.09, 32.99], [2.0, 2.08, 30.98], [1.69, 4.43, 31.05], [2.62, 5.33, 29.06], [0.99, 1.06, 28.96], [2.14, 2.2, 27.09], [1.76, 4.49, 27.03]], "relaxed_positions_A": [[-4.02, 4.02, 7.19], [-2.01, 6.03, 7.11], [-2.01, 6.03, 9.95], [0.0, 8.04, 9.99], [0.0, 8.04, 12.81], [-2.01, 6.03, 12.81], [-2.01, 6.03, 15.65], [0.0, 8.04, 15.65], [0.0, 8.04, 18.49], [-2.01, 6.03, 18.49], [-2.02, 6.02, 21.33], [-0.01, 8.03, 21.3], [-0.01, 8.03, 24.17], [-2.04, 6.0, 24.16], [-4.02, 8.04, 7.19], [-6.03, 6.03, 7.11], [-6.03, 6.03, 9.95], [-4.02, 8.04, 9.99], [-4.02, 8.04, 12.81], [-6.03, 6.03, 12.81], [-2.01, 10.05, 15.65], [-4.02, 8.04, 15.65], [-4.02, 8.04, 18.49], [-6.03, 6.03, 18.49], [-6.02, 6.03, 21.32], [-4.04, 8.07, 21.33], [-3.97, 8.03, 24.11], [-5.98, 6.06, 24.05], [-8.04, 8.04, 7.19], [-6.03, 10.05, 7.11], [-6.03, 10.05, 9.95], [-4.02, 12.06, 9.99], [0.0, 0.0, 12.81], [2.01, 2.01, 12.81], [2.01, 2.01, 15.65], [0.0, 0.0, 15.65], [0.0, 0.0, 18.49], [-6.03, 10.05, 18.49], [1.99, 1.99, 21.3], [4.0, 4.0, 21.42], [-4.08, 12.0, 24.33], [1.9, 1.91, 24.63], [0.0, 4.02, 7.19], [-2.01, 2.01, 7.11], [-2.01, 2.01, 9.95], [0.0, 4.02, 9.99], [0.0, 4.02, 12.81], [-2.01, 2.01, 12.81], [2.01, 6.03, 15.65], [0.0, 4.02, 15.65], [0.0, 4.02, 18.49], [-2.01, 2.01, 18.49], [-2.01, 2.02, 21.32], [0.03, 4.0, 21.32], [-0.01, 4.08, 24.11], [-1.98, 2.06, 24.05], [-3.76, 4.35, 48.14], [-1.55, 3.88, 48.9], [-0.64, 4.79, 46.79], [-0.99, 7.12, 46.63], [-4.04, 4.08, 44.69], [-1.64, 3.8, 44.75], [-0.65, 4.8, 42.77], [-1.0, 7.13, 42.77], [-0.04, 8.07, 40.81], [-1.66, 3.77, 40.81], [-0.65, 4.8, 38.86], [-1.0, 7.13, 38.86], [-0.04, 8.07, 36.91], [-1.66, 3.77, 36.91], [-0.65, 4.8, 34.95], [-1.0, 7.13, 34.95], [-0.04, 8.07, 33.0], [-1.66, 3.77, 33.0], [-0.62, 4.8, 31.07], [-0.99, 7.13, 31.07], [-4.02, 4.09, 29.15], [-1.65, 3.74, 29.11], [-0.38, 5.07, 27.59], [-0.83, 7.28, 27.12], [-6.43, 7.03, 48.14], [-4.23, 6.56, 48.9], [-3.32, 7.47, 46.79], [-3.67, 9.8, 46.63], [-6.72, 6.76, 44.69], [-4.32, 6.48, 44.75], [-3.33, 7.48, 42.77], [-3.68, 9.8, 42.77], [-2.72, 10.75, 40.81], [-4.34, 6.45, 40.81], [-3.33, 7.48, 38.86], [-3.68, 9.8, 38.86], [-2.72, 10.75, 36.91], [-4.34, 6.45, 36.91], [-3.33, 7.48, 34.95], [-3.68, 9.8, 34.95], [-2.72, 10.75, 33.0], [-4.34, 6.45, 33.0], [-3.32, 7.5, 31.07], [-3.68, 9.81, 31.06], [-2.77, 10.74, 29.07], [-4.37, 6.47, 29.12], [-3.03, 7.74, 27.59], [-3.6, 9.89, 27.05], [-1.08, 1.67, 48.14], [1.13, 1.2, 48.9], [2.04, 2.11, 46.79], [1.69, 4.44, 46.63], [-1.36, 1.4, 44.69], [1.04, 1.12, 44.75], [2.03, 2.12, 42.77], [1.68, 4.45, 42.77], [2.64, 5.39, 40.81], [1.02, 1.09, 40.81], [2.03, 2.12, 38.86], [1.68, 4.45, 38.86], [2.64, 5.39, 36.91], [1.02, 1.09, 36.91], [2.03, 2.12, 34.95], [1.68, 4.45, 34.95], [2.64, 5.39, 33.0], [1.02, 1.09, 33.0], [2.01, 2.09, 30.99], [1.7, 4.43, 31.06], [2.62, 5.34, 29.06], [0.99, 1.07, 28.97], [2.14, 2.2, 27.09], [1.77, 4.5, 27.04]], "largest_force_eV_per_A": 0.048}, "run_times": ["structure search with the learned potential PET-MAD and D3 (128 atoms): 156 s on 16 vCPUs (Intel Xeon).", "r²SCAN+rVV10 potentials and edges of a bulk crystal in our DFT code, 2 runs (2 to 4 atoms): 4 to 7 s each on 16 vCPUs (AMD EPYC, Intel Xeon).", "HSE06 band edges of a bulk crystal in our DFT code, 2 runs (2 to 4 atoms): 6 to 10 s each on 16 vCPUs (AMD EPYC, Intel Xeon).", "r²SCAN+rVV10 relaxation of a slab in our DFT code, 5 runs (56 to 128 atoms): 38 to 563 s each on 16 vCPUs (AMD EPYC, Intel Xeon).", "r²SCAN+rVV10 single point of a slab in our DFT code, 5 runs (56 to 128 atoms): 46 to 156 s each on 16 vCPUs (AMD EPYC)."]}